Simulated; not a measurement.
{"reaction": "HfCpCl3 + cyclo[NHSiH2NHSiH2] → Hf(NHSiH2NHSiH2Cl)CpCl2", "site": "cyclo[NHSiH2NHSiH2] stands for a silazane ring of two Si. The surface is silicon nitride.", "what": "Exchange, which opens the ring. It breaks Hf–Cl and Si–N, and makes Hf–N and Si–Cl.", "abbreviations": {"Cp": "cyclopentadienyl, C5H5"}, "about": "In area-selective deposition, unwanted growth often starts at a few sites or flaws of the surface that should stay bare. This is one first reaction at such a site, of a precursor, a fragment of one, an inhibitor, a co-reactant or a by-product. The second reactant is a small molecule that stands for one site of a surface, and its other groups only cap the bonds that would go on into the solid. It's free in the gas, so it lacks the solid's stiffness, crowding and neighbouring sites, and a cap that bends round and binds can set a value or a trend. Each molecule is taken as a monomer, though some dimerise, as many of Al's do. The entropies and rates are those of two free molecules, so they don't give a chance of sticking to a surface. The reaction was listed by rule, so the same pair may react faster in another way, and its molecules may never have been made. A complex may be held by a cap, and needn't be the lowest. Formulas show which atoms were joined at the start, and no multiple bonds.", "method": {"program": "PySCF 2.15.1, in Gaussian basis sets with density fitting. Elements beyond Kr have scalar-relativistic core potentials, and lighter ones no relativity.", "search": "The learned potential OrbMol-v2 searched each molecule's shapes, conformers and spins. It sought the path from random guesses with the bonds half made, and by drawing the free molecules together, and followed each saddle down on both sides. Isomers of one complex are taken to interconvert freely.", "structures": "The lowest few forms of each molecule and the lowest path's saddles were relaxed in ωB97X-D3(BJ), in def2-TZVP with def2-SVP on C and H. So were that path's intermediates, and the reactants' complex and the deepest one where the potential binds them by over 34 kJ/mol, in one whole spin. That functional also gave the harmonic vibrations (by finite differences), the dipoles, the Mayer bond orders and the Hirshfeld charges, whose free atoms are spherical, spin-restricted Hartree–Fock ones.", "energies": "Single points on those structures in def2-TZVPD, with no counterpoise correction. ωB97M-V is the main method, and each molecule has the spin that is lowest in it. Open shells are unrestricted, and so is a singlet saddle, pair's complex or molecule with a partly filled d shell, where ωB97X-D3(BJ) finds that lower. Those states were tested for stability only in that functional, from which the others start. The d⁰ molecules of Cr, Ru and Os were tested too, unless a doubt says otherwise, but are taken as open shells only where all four functionals prefer that by 8 kJ/mol or more, since exact exchange favours it. Other singlet molecules are restricted and untested. r²SCAN has no exact exchange, and usually puts barriers too low. Spin–orbit coupling is left out, but for the levels of free O, OH and halogen atoms, which are from separate first-order PBE0 runs in our DFT code.", "thermal_terms": "Ideal gases at 1 bar, of rigid rotors with unscaled harmonic vibrations, each in one conformer. The entropy of modes under about 100 cm⁻¹ is damped by Grimme's formula. All the methods share these terms.", "rates": "Transition-state theory from the free reactants over each saddle, with Eckart's tunnelling. That is in series with their meeting, as hard spheres 5 Å across, and with the products' parting, by detailed balance with such a meeting (or for a single product, with its falling apart at kT/h). They're forward rates, in the limit of high pressure, with any complex in a steady state. An error of 10 kJ/mol changes one eightfold at 300 °C. The shared entropies' error can be tenfold too, and isn't in the spread."}, "known_errors": ["Against measurements on small molecules, ωB97M-V missed three of our five marks. Its reaction enthalpies are off by 7 kJ/mol on average (8%) in 27 cases with no transition metal, which passed, and by 20 (24%) in 14 with one, which missed. Its 16 rates of abstraction are off threefold on average, which passed. Its 12 other rates are off twentyfold, and their changes between like cases by 106%, which missed. The worst are its only two of transition metals: Ti(NMe2)4 with NH3 is ten million times too slow, for no known reason, and Fe(CO)4 with H2, which changes spin, 20,000 times too fast. Its 20 activation energies are off by 7 kJ/mol (42%), which missed. In that order CCSD(T), which lacks that Ti case, is off by 6%, 16%, elevenfold, eightfold and 21%. Four more cases have no calculated rate. Nearly all the rates are of silanes and germanes, and none is of Mo, W, Ru, Rh or Ir, nor of an exchange between centres, a silylation, an addition to an oxo or a transfer of O.", "In 47 random cases with a rate, most of them small, a separate search from other random starts gave one over ten times higher in 1 (2%), by 300,000 times, and over ten times lower in 2.", "DFT refines only the potential's lowest saddle for a stage, unless that fails. ", "No site's model was checked against a measurement on a surface. So a small difference between two sites may be chance."], "molecules": {"HfCpCl3": {"spin": "singlet", "reacting_bonds": ["Hf–Cl 2.35 Å, order 1.10"], "charges_e": ["Hf +0.56"], "dipole_D": 4.32, "symmetry_number": 1}, "cyclo[NHSiH2NHSiH2]": {"spin": "singlet", "reacting_bonds": ["Si–N 1.73 Å, order 1.05"], "charges_e": ["Si +0.42"], "dipole_D": 0.0, "symmetry_number": 4}, "Hf(NHSiH2NHSiH2Cl)CpCl2": {"spin": "singlet", "reacting_bonds": ["Hf–N 2.07 Å, order 1.01", "Si–Cl 2.07 Å, order 1.11"], "charges_e": ["Hf +0.58", "Si +0.37"], "dipole_D": 3.94, "symmetry_number": 1}}, "the_parted_bond_in_the_product": "Hf–Cl 5.45 Å, order 0.00", "reaction_enthalpy_at_298_K_kJ_mol": {"ωB97M-V": -83.1, "PW6B95-D3(BJ)": -79.3, "PBE0-D3(BJ)": -82.6, "r²SCAN-D4": -77.1, "range": "6.0 kJ/mol, 7% of their mean size", "signs": "agree"}, "of_which_zero_point_kJ_mol": 9.8, "reaction_entropy_at_298_K_J_mol_K": -188.3, "ωB97M-V_reaction_free_energy_at_1_bar_kJ_mol": {"100 °C": -12.1, "200 °C": 7.6, "300 °C": 27.3, "400 °C": 46.9}, "paths": [{"whole_spin": "singlet", "tries": 176, "path": "The lowest found. A lower one may exist.", "stages": [{"imaginary_mode_cm-1": "61i", "enthalpy_over_the_free_reactants_at_298_K_kJ_mol": {"ωB97M-V": -14.2, "PW6B95-D3(BJ)": -16.2, "PBE0-D3(BJ)": -16.8, "r²SCAN-D4": -9.7, "range": "7.1 kJ/mol, 50% of their mean size", "signs": "agree"}, "of_which_zero_point_kJ_mol": 8.7, "entropy_at_298_K_J_mol_K": -209.5, "parting": ["Hf–Cl 2.68 Å, order 0.42", "Si–N 2.16 Å, order 0.49"], "forming": ["Hf–N 2.18 Å, order 0.67", "Si–Cl 2.18 Å, order 0.81"], "charge_on_the_first_reactants_atoms_e": 0.08, "structure_Å": "Hf 0.00 0.00 0.00; C -1.86 -1.45 -0.75; H -1.59 -2.38 -1.25; C -2.03 -1.27 0.65; H -1.92 -2.04 1.42; C -2.33 0.09 0.88; H -2.50 0.56 1.85; C -2.35 0.76 -0.37; H -2.52 1.82 -0.52; C -2.05 -0.19 -1.37; H -1.95 0.01 -2.44; Cl 0.32 0.27 2.64; Cl 0.54 2.32 0.07; Cl 1.09 -0.33 -2.10; N 0.71 -3.13 2.62; H 0.45 -3.74 3.37; Si 1.45 -1.58 2.87; H 2.88 -1.31 2.61; H 1.36 -1.49 4.36; N 1.22 -1.65 0.72; H 2.11 -1.54 0.24; Si 0.80 -3.33 0.92; H 1.89 -4.21 0.42; H -0.47 -3.78 0.29"}], "lowest_complexes_found": [{"what": "the reactants' complex", "enthalpy_over_the_free_reactants_at_298_K_kJ_mol": {"ωB97M-V": -64.5, "PW6B95-D3(BJ)": -65.9, "PBE0-D3(BJ)": -60.2, "r²SCAN-D4": -52.8, "range": "13.1 kJ/mol, 22% of their mean size", "signs": "agree"}, "entropy_at_298_K_J_mol_K": -195.6, "parting": ["Hf–Cl 2.43 Å, order 0.93", "Si–N 1.79 Å, order 0.89"], "forming": ["Hf–N 2.33 Å, order 0.43", "Si–Cl 3.35 Å, order 0.04"], "charge_on_the_first_reactants_atoms_e": -0.09}]}], "rates": {"°C": [100, 200, 300, 400], "log10_rate_constant_cm3_per_molecule_and_s": {"ωB97M-V": [-15.4, -15.7, -15.8, -15.9], "PW6B95-D3(BJ)": [-15.1, -15.4, -15.6, -15.7], "PBE0-D3(BJ)": [-15.0, -15.4, -15.6, -15.7], "r²SCAN-D4": [-16.0, -16.2, -16.2, -16.2], "range": [1.0, 0.8, 0.6, 0.5]}, "ωB97M-V_log10_chance_per_collision": [-5.8, -6.1, -6.3, -6.4], "ωB97M-V_limited_at_300_°C_by": "a saddle", "ωB97M-V_tunnelling_factor_at_the_highest_saddle": [1.0, 1.0, 1.0, 1.0]}, "doubts": ["Some of these results are doubtful; see the notes after them."], "notes_on_the_results": {"doubts": ["In the product the new group has bent back and binds the metal again (Hf–N 2.46 Å, order 0.32), which lowers its enthalpy and entropy. A surface may not allow that, unless it's by a neighbouring group of the site itself.", "cyclo[NHSiH2NHSiH2] has an imaginary mode, of 164i cm⁻¹, which is counted as real. A lower structure may lie near.", "Its highest saddle lies below the free reactants in electronic energy, where transition-state theory overstates the rate. No barrier was sought on the way into the complex before it."]}, "run_times": ["search over shapes, conformers and spins, with the learned potential OrbMol-v2, 3 runs (10 to 24 atoms): 28 to 270 s each on 4 vCPUs (AMD EPYC).", "ωB97X-D3(BJ) relaxations and vibrations, and single points in four functionals, in PySCF, 2 runs (10 to 14 atoms): 187 to 1,043 s each on 8 vCPUs (AMD EPYC).", "ωB97X-D3(BJ) relaxations and vibrations, and single points in four functionals, in PySCF (24 atoms): 5,927 s on 16 vCPUs (AMD EPYC).", "search for a reaction's path, with the learned potential OrbMol-v2, 2 runs (24 atoms): 899 to 957 s each on 16 vCPUs (AMD EPYC).", "ωB97X-D3(BJ) saddle search and vibrations, and single points in four functionals, in PySCF (24 atoms): 4,220 s on 16 vCPUs (AMD EPYC).", "ωB97X-D3(BJ) relaxation of a complex, its vibrations, and single points in four functionals, in PySCF (24 atoms): 6,082 s on 16 vCPUs (Intel Xeon)."]}